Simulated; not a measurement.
{"series": "Diffusion of Ni along grain boundaries of Al (fcc)", "what_changes": "the boundary", "about": "These values are gathered from the members' own records, and the series may have further members that aren't given here. A pair of members is compared in the methods that have both. The methods disagree on it if two put it in opposite orders, each by more than any stated margin, and it's otherwise too close to tell if one is within that margin. Signs are counted likewise. A percentage is null where the mean size is within the margin. Agreement between methods doesn't show that they're right.", "quantities": [{"quantity": "activation energy in the easiest direction, in eV", "methods_and_checks": ["r²SCAN forms and saddles in the DFT code, from a learned potential's search, with the other methods as single points on those structures, scaled to their own lattices. They're at 0 K, with one defect in a small periodic cell. Each activation energy counts from the lowest state in its own cell, so a boundary that binds the mover can have a higher one than the crystal and still carry more. H, B, C, N and O were made to travel only as interstitials. This sort missed its lab check, of activation energies in metals. Differences between guests in one metal were off by 0.41 eV, or 148% of their measured size. Differences between metals' self-diffusion were off by 0.50 eV, or 54% of their measured size. Most guests' measurements are of the triple product, which includes segregation, and were compared with the route's top over the guest in the perfect crystal. The median of three of our higher-energy boundaries stood for a polycrystal. Each was taken in its easiest direction, though a real polycrystal needs the harder ones too."], "members": [{"member": "Σ3 (111)[1-10] symmetric tilt boundary", "r²SCAN": 1.61, "PBEsol": 1.39, "RPBE": 1.28}, {"member": "Σ11 (113)[1-10] symmetric tilt boundary", "r²SCAN": 1.41, "PBEsol": 1.36, "RPBE": 1.18}, {"member": "Σ3 (112)[1-10] symmetric tilt boundary", "r²SCAN": 0.94, "PBEsol": 0.73, "RPBE": 0.71}, {"member": "Σ9 (221)[1-10] symmetric tilt boundary", "r²SCAN": 0.74, "PBEsol": 0.64, "RPBE": 0.6}, {"member": "Σ5 (310)[001] symmetric tilt boundary", "r²SCAN": 1.01, "PBEsol": 0.92, "RPBE": 0.81}, {"member": "Σ7 (321)[-111] symmetric tilt boundary", "note": "For Ni in place of Al, with one Al vacancy, at the boundary: the host can rebuild around it into a structure that is 0.12 eV lower in r²SCAN, at the relaxations' settings. That was set aside, so its forms here are only metastable, and a route through rebuilt ones might have a lower top.", "r²SCAN": 1.31, "PBEsol": 1.16, "RPBE": 1.06}, {"member": "Σ5 (210)[001] symmetric tilt boundary", "r²SCAN": 1.21, "PBEsol": 1.07, "RPBE": 0.95}], "agreement": {"margin": 0.05, "all methods": {"on_each_member's_sign": {"agree": 7, "disagree": 0}, "on_each_pair's_order": {"agree": 20, "disagree": 0, "too_close_to_tell": 1}}, "PBEsol against r²SCAN": {"on_each_member's_sign": {"agree": 7, "disagree": 0}, "on_each_pair's_order": {"agree": 20, "disagree": 0, "too_close_to_tell": 1}, "mean_difference": -0.137, "mean_absolute_difference_as_percent_of_the_mean_size": 11.7, "mean_absolute_difference_in_changes_between_members_as_percent_of_their_mean_size": 20.8}, "RPBE against r²SCAN": {"on_each_member's_sign": {"agree": 7, "disagree": 0}, "on_each_pair's_order": {"agree": 21, "disagree": 0}, "mean_difference": -0.234, "mean_absolute_difference_as_percent_of_the_mean_size": 19.9, "mean_absolute_difference_in_changes_between_members_as_percent_of_their_mean_size": 18.4}}}, {"quantity": "segregation energy of the lowest state, in eV (negative where it's bound)", "methods_and_checks": ["r²SCAN forms and saddles in the DFT code, from a learned potential's search, with the other methods as single points on those structures, scaled to their own lattices. They're at 0 K, with one defect in a small periodic cell. Each activation energy counts from the lowest state in its own cell, so a boundary that binds the mover can have a higher one than the crystal and still carry more. H, B, C, N and O were made to travel only as interstitials. This sort missed its lab check, of activation energies in metals. Differences between guests in one metal were off by 0.41 eV, or 148% of their measured size. Differences between metals' self-diffusion were off by 0.50 eV, or 54% of their measured size. Most guests' measurements are of the triple product, which includes segregation, and were compared with the route's top over the guest in the perfect crystal. The median of three of our higher-energy boundaries stood for a polycrystal. Each was taken in its easiest direction, though a real polycrystal needs the harder ones too."], "members": [{"member": "Σ3 (111)[1-10] symmetric tilt boundary", "r²SCAN": 0.01, "PBEsol": 0.0, "RPBE": 0.0}, {"member": "Σ11 (113)[1-10] symmetric tilt boundary", "r²SCAN": -0.32, "PBEsol": -0.41, "RPBE": -0.29}, {"member": "Σ3 (112)[1-10] symmetric tilt boundary", "r²SCAN": -0.64, "PBEsol": -0.64, "RPBE": -0.54}, {"member": "Σ9 (221)[1-10] symmetric tilt boundary", "r²SCAN": -0.76, "PBEsol": -0.81, "RPBE": -0.67}, {"member": "Σ5 (310)[001] symmetric tilt boundary", "r²SCAN": -0.92, "PBEsol": -0.95, "RPBE": -0.79}, {"member": "Σ7 (321)[-111] symmetric tilt boundary", "note": "For Ni in place of Al, with one Al vacancy, at the boundary: the host can rebuild around it into a structure that is 0.12 eV lower in r²SCAN, at the relaxations' settings. That was set aside, so its forms here are only metastable, and a route through rebuilt ones might have a lower top.", "r²SCAN": -0.85, "PBEsol": -0.85, "RPBE": -0.72}, {"member": "Σ5 (210)[001] symmetric tilt boundary", "r²SCAN": -0.97, "PBEsol": -0.99, "RPBE": -0.84}], "agreement": {"margin": 0.05, "all methods": {"on_each_member's_sign": {"agree": 6, "disagree": 0, "too_close_to_tell": 1}, "on_each_pair's_order": {"agree": 19, "disagree": 0, "too_close_to_tell": 2}}, "PBEsol against r²SCAN": {"on_each_member's_sign": {"agree": 6, "disagree": 0, "too_close_to_tell": 1}, "on_each_pair's_order": {"agree": 19, "disagree": 0, "too_close_to_tell": 2}, "mean_difference": -0.0286, "mean_absolute_difference_as_percent_of_the_mean_size": 4.5, "mean_absolute_difference_in_changes_between_members_as_percent_of_their_mean_size": 9.0}, "RPBE against r²SCAN": {"on_each_member's_sign": {"agree": 6, "disagree": 0, "too_close_to_tell": 1}, "on_each_pair's_order": {"agree": 19, "disagree": 0, "too_close_to_tell": 2}, "mean_difference": 0.0857, "mean_absolute_difference_as_percent_of_the_mean_size": 13.9, "mean_absolute_difference_in_changes_between_members_as_percent_of_their_mean_size": 15.2}}}, {"quantity": "activation energy in the easiest direction less the perfect crystal's, in eV", "methods_and_checks": ["r²SCAN forms and saddles in the DFT code, from a learned potential's search, with the other methods as single points on those structures, scaled to their own lattices. They're at 0 K, with one defect in a small periodic cell. Each activation energy counts from the lowest state in its own cell, so a boundary that binds the mover can have a higher one than the crystal and still carry more. H, B, C, N and O were made to travel only as interstitials. This sort missed its lab check, of activation energies in metals. Differences between guests in one metal were off by 0.41 eV, or 148% of their measured size. Differences between metals' self-diffusion were off by 0.50 eV, or 54% of their measured size. Most guests' measurements are of the triple product, which includes segregation, and were compared with the route's top over the guest in the perfect crystal. The median of three of our higher-energy boundaries stood for a polycrystal. Each was taken in its easiest direction, though a real polycrystal needs the harder ones too."], "members": [{"member": "Σ3 (111)[1-10] symmetric tilt boundary", "r²SCAN": -0.14, "PBEsol": -0.24, "RPBE": -0.16}, {"member": "Σ11 (113)[1-10] symmetric tilt boundary", "r²SCAN": -0.34, "PBEsol": -0.27, "RPBE": -0.26}, {"member": "Σ3 (112)[1-10] symmetric tilt boundary", "r²SCAN": -0.81, "PBEsol": -0.9, "RPBE": -0.74}, {"member": "Σ9 (221)[1-10] symmetric tilt boundary", "r²SCAN": -1.01, "PBEsol": -0.98, "RPBE": -0.85}, {"member": "Σ5 (310)[001] symmetric tilt boundary", "r²SCAN": -0.74, "PBEsol": -0.71, "RPBE": -0.63}, {"member": "Σ7 (321)[-111] symmetric tilt boundary", "note": "For Ni in place of Al, with one Al vacancy, at the boundary: the host can rebuild around it into a structure that is 0.12 eV lower in r²SCAN, at the relaxations' settings. That was set aside, so its forms here are only metastable, and a route through rebuilt ones might have a lower top.", "r²SCAN": -0.44, "PBEsol": -0.47, "RPBE": -0.39}, {"member": "Σ5 (210)[001] symmetric tilt boundary", "r²SCAN": -0.54, "PBEsol": -0.56, "RPBE": -0.49}], "agreement": {"margin": 0.05, "all methods": {"on_each_member's_sign": {"agree": 7, "disagree": 0}, "on_each_pair's_order": {"agree": 20, "disagree": 0, "too_close_to_tell": 1}}, "PBEsol against r²SCAN": {"on_each_member's_sign": {"agree": 7, "disagree": 0}, "on_each_pair's_order": {"agree": 20, "disagree": 0, "too_close_to_tell": 1}, "mean_difference": -0.0157, "mean_absolute_difference_as_percent_of_the_mean_size": 9.2, "mean_absolute_difference_in_changes_between_members_as_percent_of_their_mean_size": 21.0}, "RPBE against r²SCAN": {"on_each_member's_sign": {"agree": 7, "disagree": 0}, "on_each_pair's_order": {"agree": 21, "disagree": 0}, "mean_difference": 0.0714, "mean_absolute_difference_as_percent_of_the_mean_size": 13.4, "mean_absolute_difference_in_changes_between_members_as_percent_of_their_mean_size": 17.9}}}, {"quantity": "activation energy of that mover's dilute flux in the easiest direction less the perfect crystal's, in eV (with the segregation energy counted)", "methods_and_checks": ["r²SCAN forms and saddles in the DFT code, from a learned potential's search, with the other methods as single points on those structures, scaled to their own lattices. They're at 0 K, with one defect in a small periodic cell. Each activation energy counts from the lowest state in its own cell, so a boundary that binds the mover can have a higher one than the crystal and still carry more. H, B, C, N and O were made to travel only as interstitials. This sort missed its lab check, of activation energies in metals. Differences between guests in one metal were off by 0.41 eV, or 148% of their measured size. Differences between metals' self-diffusion were off by 0.50 eV, or 54% of their measured size. Most guests' measurements are of the triple product, which includes segregation, and were compared with the route's top over the guest in the perfect crystal. The median of three of our higher-energy boundaries stood for a polycrystal. Each was taken in its easiest direction, though a real polycrystal needs the harder ones too."], "members": [{"member": "Σ3 (111)[1-10] symmetric tilt boundary", "r²SCAN": -0.13, "PBEsol": -0.24, "RPBE": -0.15}, {"member": "Σ11 (113)[1-10] symmetric tilt boundary", "r²SCAN": -0.66, "PBEsol": -0.68, "RPBE": -0.55}, {"member": "Σ3 (112)[1-10] symmetric tilt boundary", "r²SCAN": -1.44, "PBEsol": -1.54, "RPBE": -1.27}, {"member": "Σ9 (221)[1-10] symmetric tilt boundary", "r²SCAN": -1.77, "PBEsol": -1.79, "RPBE": -1.52}, {"member": "Σ5 (310)[001] symmetric tilt boundary", "r²SCAN": -1.66, "PBEsol": -1.66, "RPBE": -1.43}, {"member": "Σ7 (321)[-111] symmetric tilt boundary", "note": "For Ni in place of Al, with one Al vacancy, at the boundary: the host can rebuild around it into a structure that is 0.12 eV lower in r²SCAN, at the relaxations' settings. That was set aside, so its forms here are only metastable, and a route through rebuilt ones might have a lower top.", "r²SCAN": -1.3, "PBEsol": -1.32, "RPBE": -1.1}, {"member": "Σ5 (210)[001] symmetric tilt boundary", "r²SCAN": -1.51, "PBEsol": -1.55, "RPBE": -1.33}], "agreement": {"margin": 0.05, "all methods": {"on_each_member's_sign": {"agree": 7, "disagree": 0}, "on_each_pair's_order": {"agree": 20, "disagree": 0, "too_close_to_tell": 1}}, "PBEsol against r²SCAN": {"on_each_member's_sign": {"agree": 7, "disagree": 0}, "on_each_pair's_order": {"agree": 20, "disagree": 0, "too_close_to_tell": 1}, "mean_difference": -0.0443, "mean_absolute_difference_as_percent_of_the_mean_size": 3.7, "mean_absolute_difference_in_changes_between_members_as_percent_of_their_mean_size": 7.2}, "RPBE against r²SCAN": {"on_each_member's_sign": {"agree": 7, "disagree": 0}, "on_each_pair's_order": {"agree": 21, "disagree": 0}, "mean_difference": 0.16, "mean_absolute_difference_as_percent_of_the_mean_size": 13.7, "mean_absolute_difference_in_changes_between_members_as_percent_of_their_mean_size": 15.1}}}]}